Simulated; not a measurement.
{"formula": "Gd3Lu5O12", "space_group": "P1", "property": "magnetic ground state among collinear orders", "method": {"name": "r²SCAN", "program": "dft", "known_error": "On compounds whose moments are Gd's in our tests, it told rightly whether a magnet has a net moment or is an antiferromagnet in 74 of 88, and gave a net moment to 14 of the 68 antiferromagnets. Its competing phases and elements may have used one too. Put on one zero, their energies agreed within 0.13 meV per atom in nine of ten, but about one magnetic run in fifty ended in another state."}, "notes": ["The moments are spins alone, and a site's is that within a sphere whose radius is about 0.4 of its atom's shortest bond.", "A label such as Gd1 counts that element's sites, in the structure's order.", "The gap in r²SCAN is typically 20 to 30% too narrow, by our tests."], "caution": "Some of these results are doubtful; see the notes after them.", "structure": {"cell": {"a": 9.098, "b": 9.115, "c": 9.116, "alpha": 109.52, "beta": 109.33, "gamma": 109.41}, "sites": [["Gd", "1a", 0, 0, 0], ["Gd", "1a", 0.0313, 0.7494, 0.2179], ["Gd", "1a", 0.2206, 0.9673, 0.6893], ["Gd", "1a", 0.2862, 0.4665, 0.2518], ["Gd", "1a", 0.5037, 0.9358, 0.4342], ["Gd", "1a", 0.7815, 0.4645, 0.7474], ["Lu", "1a", 0.0011, 0.4966, 0.5013], ["Lu", "1a", 0.2484, 0.2198, 0.4715], ["Lu", "1a", 0.2532, 0.7133, 0.9652], ["Lu", "1a", 0.4674, 0.6823, 0.7198], ["Lu", "1a", 0.5001, 0.4344, 0.9355], ["Lu", "1a", 0.5384, 0.2518, 0.2183], ["Lu", "1a", 0.716, 0.9679, 0.1826], ["Lu", "1a", 0.7508, 0.2173, 0.9698], ["Lu", "1a", 0.752, 0.7155, 0.4651], ["Lu", "1a", 0.9672, 0.1825, 0.7156], ["O", "1a", 0.0183, 0.2596, 0.995], ["O", "1a", 0.0181, 0.748, 0.9544], ["O", "1a", 0.0257, 0.4424, 0.7257], ["O", "1a", 0.2074, 0.4446, 0.4617], ["O", "1a", 0.2205, 0.2338, 0.7126], ["O", "1a", 0.2423, 0.6753, 0.1914], ["O", "1a", 0.2627, 0.7529, 0.7403], ["O", "1a", 0.2912, 0.2068, 0.237], ["O", "1a", 0.2944, 0.9968, 0.4805], ["O", "1a", 0.479, 0.9873, 0.1967], ["O", "1a", 0.4859, 0.1791, 0.9426], ["O", "1a", 0.4931, 0.6846, 0.9814], ["O", "1a", 0.5153, 0.4553, 0.696], ["O", "1a", 0.5196, 0.4908, 0.1973], ["O", "1a", 0.5303, 0.7273, 0.5177], ["O", "1a", 0.7104, 0.9461, 0.9248], ["O", "1a", 0.7131, 0.1831, 0.7032], ["O", "1a", 0.7398, 0.4769, 0.4938], ["O", "1a", 0.7667, 0.9564, 0.4331], ["O", "1a", 0.776, 0.4831, 0.0091], ["O", "1a", 0.7975, 0.2502, 0.2403], ["O", "1a", 0.9786, 0.6995, 0.4275], ["O", "1a", 0.979, 0.9849, 0.2443], ["O", "1a", 0.9814, 0.9431, 0.7308]], "relaxed_in": "r²SCAN", "starting_structure": "a guess, made by putting other elements into another crystal's structure, and relaxing or resizing it with learned potentials"}, "values": {"magnetic_order": "ferrimagnetic", "kind_of_order_is_decided_in_this_method": false, "net_moment_μB_per_formula_unit": 7.0, "magnetisation_T": 0.28, "site_moments_μB": {"Gd1": 6.84, "Gd2": -6.84, "Gd3": 6.84, "Gd4": -6.84, "Gd5": 6.84, "Gd6": 6.84}, "list_of_orders": [{"order": "spins opposed in all of the Gd1–Gd4 pairs at 3.51 Å, all of the Gd2–Gd3 pairs at 3.54 Å, all of the Gd2–Gd5 pairs at 3.54 Å, all of the Gd5–Gd6 pairs at 3.96 Å and all of the Gd1–Gd3 pairs at 3.97 Å", "energy_meV_per_magnetic_atom": -2.6}, {"order": "spins opposed in all of the Gd1–Gd4 pairs at 3.51 Å, all of the Gd2–Gd3 pairs at 3.54 Å, all of the Gd2–Gd5 pairs at 3.54 Å, all of the Gd5–Gd6 pairs at 3.96 Å and none of the Gd1–Gd3 pairs at 3.97 Å", "energy_meV_per_magnetic_atom": -2.5}, {"order": "spins opposed in all of the Gd1–Gd4 pairs at 3.51 Å, all of the Gd2–Gd3 pairs at 3.54 Å, all of the Gd2–Gd5 pairs at 3.54 Å, none of the Gd5–Gd6 pairs at 3.96 Å and all of the Gd1–Gd3 pairs at 3.97 Å", "energy_meV_per_magnetic_atom": -2.5}, {"order": "the ground state's order (spins opposed in all of the Gd1–Gd4 pairs at 3.51 Å, all of the Gd2–Gd3 pairs at 3.54 Å, all of the Gd2–Gd5 pairs at 3.54 Å, none of the Gd5–Gd6 pairs at 3.96 Å and none of the Gd1–Gd3 pairs at 3.97 Å)", "energy_meV_per_magnetic_atom": -2.4}, {"order": "parallel spins", "energy_meV_per_magnetic_atom": 0}]}, "ground_state": {"method": "r²SCAN", "program": "dft", "energy_above_hull_meV_per_atom": 9}, "notes_on_the_results": {"notes": ["By their coarse meshes of k-points, the list's energies can be several meV off.", "The magnetic order is undecided, since the lowest states are too close to rank with confidence. One of them has opposed spins and no net moment, and the values are for another. Spins are opposed in all of the Gd1–Gd4 pairs at 3.51 Å and in all of the Gd1–Gd2 pairs at 3.51 Å.", "No state is clearly lower than this one, of those found from 44 collinear starts. The list's distances and energies, per Gd, are from rougher runs with fewer k-points, on the structure relaxed from parallel spins. With the full k-points, and relaxed only where that promised a gain, this state lies 2.4 meV per Gd below parallel spins. Relaxing this order promised next to no gain, so its structure is the one to which the parallel start relaxed. The gap depends on the order: in r²SCAN and on the same k-points, another state, with opposed spins and no net moment, has a gap that is 0.05 eV wider. The list leaves out further states, from −2.3 up."]}}